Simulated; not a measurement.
{"property": "how strain changes a point defect's energies", "host": "rock-salt MgO", "formula": "MgO", "defect": "Ge on a site of Mg", "symbol": "Ge_Mg", "method": "Plane-wave PAW DFT, in a supercell of 160 sites with one k-point away from Γ, Gaussian smearing of 0.01 eV and no symmetry, at 0 K and without vibrations, dispersion or spin–orbit coupling. Each charge starts from its own lowest site, structure and spin, which a search of many sites, rebonded shapes and random moves had found in r²SCAN and HSE06, without strain. HSE06 relaxed the atoms to 0.005 eV/Å without strain, and to 0.01 at each strain of the series. DD-r²SCAN and r²SCAN each moved the atoms again, without strain. Each method has its own lattice and elastic constants, and its cutoff's middle is 510 eV in HSE06, 570 eV in DD-r²SCAN and 570 eV in r²SCAN. DD-r²SCAN is a dielectric-dependent global hybrid on r²SCAN, whose 33.3% of exact exchange is the inverse of r²SCAN's optical permittivity. G₀W₀ gives only the slope of the host's gap, on r²SCAN's orbitals and lattice and among 6×6×6 k-points. Each relaxed cell was searched for lower electronic states. A strained one starts from the unstrained structure and magnetic order, so another form may come lower under strain. Dipoles come from the stress less the perfect supercell's, averaged over the defect's own symmetry. Charged formation energies have Kumagai and Oba's correction, with r²SCAN's static permittivity and its slope in the strain. Their dipoles take the band edge's own slope, in place of the program's estimated offset.", "known_error": "Against measurements, and as a share of their mean size, HSE06 missed the volumes of 12 dopants in Si, Ge, GaAs and diamond by 20% on average, the pressure shifts of 16 levels in Si, Ge, GaAs and InP by 19%, and the traceless dipoles of 6 defects in Si and diamond by 26%, with every clear sign right. Most of those levels' shifts are largely the band's own. No other host was checked, and so no oxide or nitride.", "definitions": "Strain and stress are positive in tension. The conventional cell's a lies along x and its b in the plane of x and y, and tensors are listed as xx, yy, zz, yz, xz and xy. The elastic dipole is minus the formation energy's slope in the strain, with the atoms' chemical potentials fixed. The relaxation volume is that energy's slope in the pressure, where 1 Å³ is 6.24 meV/GPa. It's the crystal's change of volume at a fixed number of sites. An atom's listed neighbours are only its nearest, and may leave out bonds that are over about a tenth longer. A charged defect's values depend on where its electrons go, and have the Fermi level tied to the valence band's top unless they name the conduction band. Where a strain splits either edge, dipoles and slopes take its mean, while the series takes the highest valence state and the lowest conduction one. Under biaxial strain the crystal is a film on the named plane with a free face, and under uniaxial stress a bar along the named direction with free sides, both by linear elasticity.", "notes": [], "host_crystal": {"space_group": "Fm-3m", "a_b_c_Å": {"HSE06": [4.202, 4.202, 4.202], "DD-r²SCAN": [4.166, 4.166, 4.166], "r²SCAN": [4.204, 4.204, 4.204]}, "volume_per_atom_Å3": {"HSE06": 9.27, "DD-r²SCAN": 9.04, "r²SCAN": 9.29}, "bulk_modulus_GPa": {"HSE06": 167, "DD-r²SCAN": 181, "r²SCAN": 167}, "elastic_constants_in_HSE06_GPa": {"C11": 306, "C12": 97, "C44": 155}, "band_gap_eV": {"HSE06": 6.55, "DD-r²SCAN": 8.94, "r²SCAN": 5.69}, "gap_under_pressure_meV_per_GPa": {"HSE06": 64.5, "DD-r²SCAN": 64.7, "r²SCAN": 61.2, "G₀W₀": 73.0}, "dipole_to_add_per_unit_charge_for_the_conduction_band_in_HSE06_eV": [10.8, 10.8, 10.8, 0.0, 0.0, 0.0]}, "states": [{"charge": 2, "net_spin_μB": 0, "structure_in_HSE06": {"point_group_within_0.1_Å": "m-3m", "in_words": "One Ge has 6 O at 1.93 Å, and lies on a site of Mg, which in the perfect crystal has 6 neighbours at a mean 2.10 Å.", "nearest_atoms_Å": ["Ge 0.00 0.00 0.00", "O -1.93 0.00 0.00", "O 0.00 1.93 0.00", "O 0.00 0.00 -1.93", "O 0.00 0.00 1.93", "O 0.00 -1.93 0.00", "O 1.93 0.00 0.00"]}, "Bader_charges_and_volumes_in_HSE06": "Ge +2.51 e and 6.1 Å³; the perfect host's Mg +1.74 e and 4.5 Å³; the perfect host's O -1.74 e and 14.1 Å³", "elastic_dipole_eV": {"HSE06": [1.2, 1.2, 1.2, 0.0, 0.0, 0.0], "DD-r²SCAN": [0.8, 0.8, 0.8, 0.0, 0.0, 0.0], "r²SCAN": [1.6, 1.6, 1.6, 0.0, 0.0, 0.0]}, "relaxation_volume_Å3": {"HSE06": 1.2, "DD-r²SCAN": 0.7, "r²SCAN": 1.6}, "relaxation_volume_with_the_Fermi_level_at_the_conduction_band_Å3": {"HSE06": 21.8, "DD-r²SCAN": 21.4, "r²SCAN": 21.2}, "slopes_of_the_formation_energy": {"meV_per_%_of_biaxial_strain": {"(0 0 1)": {"HSE06": -17, "DD-r²SCAN": -11, "r²SCAN": -22}}, "meV_per_%_of_strain_under_uniaxial_stress": {"[1 1 0]": {"HSE06": -8, "DD-r²SCAN": -5, "r²SCAN": -11}}}}, {"charge": 0, "net_spin_μB": 0, "structure_in_HSE06": {"point_group_within_0.1_Å": "m-3m", "in_words": "One Ge has 6 O at 2.23 Å, and lies on a site of Mg, which in the perfect crystal has 6 neighbours at a mean 2.10 Å.", "nearest_atoms_Å": ["Ge 0.00 0.00 0.00", "O -2.23 0.00 0.00", "O 0.00 2.23 0.00", "O 0.00 0.00 -2.23", "O 0.00 0.00 2.23", "O 0.00 -2.23 0.00", "O 2.23 0.00 0.00"]}, "Bader_charges_and_volumes_in_HSE06": "Ge +1.29 e and 11.6 Å³", "elastic_dipole_eV": {"HSE06": [9.9, 9.9, 9.9, 0.0, 0.0, 0.0], "DD-r²SCAN": [10.8, 10.8, 10.8, 0.0, 0.0, 0.0], "r²SCAN": [9.9, 9.9, 9.9, 0.0, 0.0, 0.0]}, "relaxation_volume_Å3": {"HSE06": 9.5, "DD-r²SCAN": 9.6, "r²SCAN": 9.5}, "slopes_of_the_formation_energy": {"meV_per_%_of_biaxial_strain": {"(0 0 1)": {"HSE06": -135, "DD-r²SCAN": -151, "r²SCAN": -137}}, "meV_per_%_of_strain_under_uniaxial_stress": {"[1 1 0]": {"HSE06": -64, "DD-r²SCAN": -71, "r²SCAN": -65}}}}], "levels": [{"transition": "(+2/0)", "above_the_valence_band_eV": {"HSE06": 4.1, "DD-r²SCAN": 5.55, "r²SCAN": 3.27}, "growth_of_its_distance_from_the_valence_band_meV_per_GPa": {"HSE06": 26, "DD-r²SCAN": 28, "r²SCAN": 25}, "growth_of_its_distance_from_the_conduction_band_meV_per_GPa": {"HSE06": 38, "DD-r²SCAN": 37, "r²SCAN": 36}}], "agreement_of_the_methods": "Each of the defect's volumes and slopes has 3 methods. Of the 9 that aren't close to zero, they agree on every sign, and their range is a median 11% of the largest size. They agree on the order of the charges' volumes.", "series_in_HSE06": {"hydrostatic_pressure": {"volume_change_%": [-1.5, 0.0, 1.5], "pressure_GPa": [2.59, 0.0, -2.42], "band_gap_eV": [6.718, 6.554, 6.395], "charge_+2": {"change_in_formation_energy_meV": [20, 0, -20], "the_same_at_the_conduction_band_meV": [347, 0, -339], "mean_distance_from_Ge_to_its_6_nearest_O_Å": [1.923, 1.928, 1.933]}, "charge_0": {"change_in_formation_energy_meV": [152, 0, -146], "mean_distance_from_Ge_to_its_6_nearest_O_Å": [2.216, 2.226, 2.236]}, "(+2/0)_above_the_valence_band_eV": [4.167, 4.101, 4.038]}, "biaxial_strain_on_(0 0 1)": {"strain_%": [-2.0, -1.0, 0.0, 1.0, 2.0], "stress_GPa": [-7.76, -3.63, 0.0, 3.2, 6.02], "volume_change_per_unit_strain": 1.36, "band_gap_eV": [6.792, 6.671, 6.554, 6.392, 6.232], "rise_of_the_valence_top_beyond_its_mean_slope_meV": [51, 29, 0, 15, 28], "charge_+2": {"change_in_formation_energy_meV": [122, 71, 0, 7, 2], "the_same_at_the_conduction_band_meV": [597, 305, 0, -318, -643], "mean_distance_from_Ge_to_its_6_nearest_O_Å": [1.919, 1.924, 1.928, 1.932, 1.936]}, "charge_0": {"change_in_formation_energy_meV": [292, 140, 0, -130, -249], "mean_distance_from_Ge_to_its_6_nearest_O_Å": [2.208, 2.217, 2.226, 2.235, 2.245]}, "(+2/0)_above_the_valence_band_eV": [4.186, 4.135, 4.101, 4.033, 3.975]}, "uniaxial_stress_along_[1 1 0]": {"strain_%": [-1.0, 0.0, 1.0], "stress_GPa": [-3.36, 0.0, 3.15], "volume_change_per_unit_strain": 0.65, "band_gap_eV": [6.59, 6.554, 6.438], "rise_of_the_valence_top_beyond_its_mean_slope_meV": [33, 0, 45], "charge_+2": {"change_in_formation_energy_meV": [73, 0, 81], "the_same_at_the_conduction_band_meV": [144, 0, -152], "mean_distance_from_Ge_to_its_6_nearest_O_Å": [1.926, 1.928, 1.93]}, "charge_0": {"change_in_formation_energy_meV": [64, 0, -64], "mean_distance_from_Ge_to_its_6_nearest_O_Å": [2.221, 2.226, 2.23]}, "(+2/0)_above_the_valence_band_eV": [4.097, 4.101, 4.028]}}, "run_times": ["HSE06 relaxation and search for lower states of the perfect supercell, in the DFT code (160 atoms): 27 s on one H100.", "HSE06 relaxation and search for lower states, in the DFT code, 2 runs (160 atoms): 22 to 26 s each on one H200.", "HSE06 relaxations and searches for lower states under strain of the perfect supercell, in the DFT code (160 atoms): 40 s on one H100.", "HSE06 relaxations and searches for lower states under strain of the perfect supercell, in the DFT code, 2 runs (160 atoms): 38 to 82 s each on one H200.", "HSE06 relaxations and searches for lower states under strain, in the DFT code, 2 runs (160 atoms): 134 to 140 s each on one H200.", "DD-r²SCAN relaxation and search for lower states of the perfect supercell, in the DFT code (160 atoms): 33 s on one H200.", "DD-r²SCAN relaxation and search for lower states, in the DFT code, 2 runs (160 atoms): 31 to 34 s each on one H200.", "r²SCAN relaxation and search for lower states of the perfect supercell, in the DFT code (160 atoms): 104 s on 8 vCPUs (AMD EPYC).", "r²SCAN relaxation and search for lower states, in the DFT code, 2 runs (160 atoms): 112 to 172 s each on 8 vCPUs (Intel Xeon)."]}